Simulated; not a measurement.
{"property": "segregation of a dopant, solute or vacancy to a planar fault", "host": "GaSb", "host_structure": "zinc-blende", "fault": "coherent twin boundary on (1 1 1)", "guest": "Si on a site of Sb, at a charge of −1", "series": ["Guests on sites of Sb at the coherent twin boundary on (1 1 1) in zinc-blende GaSb"], "definition": "A segregation energy is that of the cell with the guest at a site, less that with it at the reference, 8.4 Å from the fault's middle. A negative one means that the fault binds the guest. The twin is a rotated one, which keeps the crystal's polarity. The cell has a uniform background of opposite charge, and no free carriers. The record is for this charge alone, which needn't be the stable one. The fault is polar: in r²SCAN an electron's potential energy steps by −0.009 eV across it, as the height rises towards the cation face. So a negative guest lies 0.009 eV higher anywhere below the fault, until free carriers screen the step. Its energies are shifted to count from the crystal on the other side, with the repeated cell's own field taken out. Every method takes r²SCAN's step, so they agree more than they otherwise would.", "method": "r²SCAN, with plane waves and PAW, in a fixed periodic cell of 240 sites, in which the faults lie 18 Å apart and the guest 15.0 Å from its images. The learned potential PET-MAD, which knows no charge, relaxed 20 starts, with the guest or its neighbours pushed off each site. r²SCAN relaxed every atom, from each ideal site, shaken and without symmetry. The plane waves faded out smoothly about a cutoff of 360 eV, with Gaussian smearing of 0.01 eV, and energies are taken to zero width. The k-mesh was 2×2×1, shifted off Γ. The DFT code's search for lower electronic states ran on each final structure, and included magnetic ones. HSE06 and PBEsol repeated the main sites as single points on r²SCAN's structures, at 300 and 300 eV. The structures were scaled by 0.997 for PBEsol, which brings the pure host to that functional's own volume. There is no spin–orbit coupling, and no vibration or temperature. Neighbours are listed out to 3.24 Å, or to 1.22 times the nearest one's distance if that is more.", "known_errors": "No segregation energy has been checked against a measurement. Wider or longer cells moved ten guests' energies by 0.003 eV (3%) on average, and at most by 0.019. A search with about three times the starts, and harder shakes, changed one of 32 cases drawn at random by over 0.01 eV: an interstitial H, by 0.08. None of those guests had a lone pair.", "segregation_energy_on_the_site_nearest_the_fault's_middle_eV": {"r2SCAN": 0.043, "HSE06": 0.036, "PBEsol": 0.039}, "agreement": "The methods agree on the sign. They span 0.007, or 18% of their mean size.", "lowest_site_near_the_fault": {"height_ang": 4.88, "segregation_energy_eV": {"r2SCAN": 0.0, "HSE06": 0.0, "PBEsol": -0.001}}, "sites": [{"height_ang": 1.34, "segregation_energy_eV": {"r2SCAN": 0.043, "HSE06": 0.036, "PBEsol": 0.039}, "r2SCAN": {"without_the_guest": {"stacking": "hexagonal", "neighbours_ang": "3 Ga at 2.656, 1 Ga at 2.672", "bader_charge_e": -0.38}, "neighbours_ang": "3 Ga at 2.427, 1 Ga at 2.443", "move_off_the_site_ang": 0.0, "bader_charge_e": -0.18, "gap_on_a_mesh_that_misses_the_band_edges_eV": 1.02}}, {"height_ang": -2.22, "segregation_energy_eV": {"r2SCAN": 0.026, "HSE06": 0.023, "PBEsol": 0.026}, "r2SCAN": {"without_the_guest": {"stacking": "cubic", "neighbours_ang": "4 Ga at 2.656", "bader_charge_e": -0.38}, "neighbours_ang": "4 Ga at 2.427", "move_off_the_site_ang": 0.0, "bader_charge_e": -0.18, "gap_on_a_mesh_that_misses_the_band_edges_eV": 1.02}}, {"height_ang": 4.88, "segregation_energy_eV": {"r2SCAN": 0.0, "HSE06": 0.0, "PBEsol": -0.001}, "r2SCAN": {"without_the_guest": {"stacking": "cubic", "neighbours_ang": "4 Ga at 2.654", "bader_charge_e": -0.38}, "neighbours_ang": "4 Ga at 2.426", "move_off_the_site_ang": 0.0, "bader_charge_e": -0.17, "gap_on_a_mesh_that_misses_the_band_edges_eV": 1.02}}, {"height_ang": -5.76, "segregation_energy_eV": {"r2SCAN": 0.008}, "r2SCAN": {"without_the_guest": {"stacking": "cubic", "neighbours_ang": "4 Ga at 2.655", "bader_charge_e": -0.38}, "neighbours_ang": "4 Ga at 2.426", "move_off_the_site_ang": 0.0, "bader_charge_e": -0.17, "gap_on_a_mesh_that_misses_the_band_edges_eV": 1.02}}, {"height_ang": 8.42, "role": "the reference", "stands_at_eV": 0.0, "r2SCAN": {"without_the_guest": {"stacking": "cubic", "neighbours_ang": "4 Ga at 2.655", "bader_charge_e": -0.38}, "neighbours_ang": "4 Ga at 2.426", "move_off_the_site_ang": 0.0, "bader_charge_e": -0.17, "gap_on_a_mesh_that_misses_the_band_edges_eV": 1.03}}], "clean_fault_r2SCAN": {"energy_mJ_per_m2": 21.5, "expansion_along_the_normal_ang": 0.014, "volume_for_each_site_ang3": 28.85}, "perfect_crystal_r2SCAN": {"space_group": "F-43m (216)", "unstrained_cell_to_which_the_indices_refer": {"a_ang": 6.132, "b_ang": 6.132, "c_ang": 6.132, "alpha": 90.0, "beta": 90.0, "gamma": 90.0}, "bulk_modulus_at_fixed_shape_and_sites_GPa": 54, "unstrained_gap_eV": 0.42}, "structures_r2SCAN": {"about": "The atoms are those nearest the guest, in Å from it, with z along the fault's normal.", "cell_ang": [[13.009, -7.511, 0.0], [0.0, 15.021, 0.0], [0.0, 0.0, 35.433]], "at_a_height_of_1.34_ang": ["Si 0.000 0.000 0.000", "Ga 1.981 1.144 0.807", "Ga -0.001 -2.289 0.807", "Ga -1.983 1.144 0.808", "Ga 0.001 0.000 -2.443", "Sb 2.155 1.244 3.482", "Sb 0.000 -2.487 3.482", "Sb -2.154 1.244 3.482", "Sb 2.153 3.705 0.009", "Sb 4.286 0.012 0.009", "Sb -2.133 -3.718 0.010", "Sb 2.131 -3.719 0.009", "Sb -4.286 0.012 0.009", "Sb -2.154 3.705 0.009", "Sb 2.131 1.230 -3.525", "Sb 0.000 -2.460 -3.525", "Sb -2.131 1.230 -3.525"], "at_the_reference": ["Si 0.000 0.000 0.000", "Ga -0.001 -0.001 -2.425", "Ga 1.983 1.145 0.802", "Ga -0.001 -2.290 0.803", "Ga -1.984 1.145 0.803", "Sb 2.154 1.244 3.481", "Sb -2.131 -1.230 -3.500", "Sb 2.130 -1.230 -3.500", "Sb 0.000 2.460 -3.500", "Sb 0.000 -2.488 3.481", "Sb -2.155 1.243 3.481", "Sb 2.154 3.706 0.011", "Sb 2.131 -3.719 0.011", "Sb 4.287 0.013 0.011", "Sb -2.132 -3.719 0.011", "Sb -4.286 0.013 0.011", "Sb -2.156 3.706 0.011"]}, "run_times": ["r²SCAN relaxation of the perfect crystal, in the DFT code (2 atoms): 9 s on 8 vCPUs (AMD EPYC).", "r²SCAN relaxation of a fault, with single points of it and of the perfect crystal, in the DFT code, 2 runs (20 to 40 atoms): 244 to 371 s each on 16 vCPUs (AMD EPYC, Intel Xeon).", "a search of a guest's sites and forms on the learned potential PET-MAD (240 atoms): 78 s on 16 vCPUs (Intel Xeon).", "r²SCAN runs of the wide cell without a guest, in the DFT code, 2 runs (240 atoms): 127 to 748 s each on 16 vCPUs (AMD EPYC 9755, Intel Xeon).", "r²SCAN relaxation and single point of a guest at one site, in the DFT code, 5 runs (240 atoms): 1,515 to 2,829 s each on 16 vCPUs (Intel Xeon).", "HSE06 single points on r²SCAN's structures, in the DFT code (240 atoms): 145 s on one H100.", "PBEsol search for the perfect crystal's volume, in the DFT code (2 atoms): 5 s on 8 vCPUs (AMD EPYC).", "PBEsol single points on r²SCAN's structures, in the DFT code, 4 runs (240 atoms): 658 to 714 s each on 16 vCPUs (AMD EPYC 9755, Intel Xeon 6975P-C)."]}